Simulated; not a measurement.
{"series": "Covers on the 1.19 nm (111) film of Au (fcc)", "what_changes": "the element on its upper face, at 6.8 atoms per nm²", "about": "These values are gathered from the members' own records, and the series may have further members that aren't given here. A pair of members is compared in the methods that have both. The methods disagree on it if two put it in opposite orders, each by more than any stated margin, and it's otherwise too close to tell if one is within that margin. Signs are counted likewise. A percentage is null where the mean size is within the margin. Agreement between methods doesn't show that they're right.", "quantities": [{"quantity": "the change in the ballistic conductance along [10-1], in % of the bare film's", "methods_and_checks": ["Plane-wave DFT in VASP, for perfect, free-standing cuts through the crystal, relaxed in r²SCAN, and scaled to each other method's lattice. The cover has one atom in every 2 repeats of the bare film, or 6.8 per nm². It's perfectly ordered, so it changes the bands but scatters nothing. Its atoms lie 2.9 Å apart, in rows that are 5.1 Å apart and run at 60° to [10-1] and 30° to [1-21]. PBEsol+SOC has spin–orbit coupling. Sizes are nominal. The ballistic conductance counts the open channels at 300 K, and isn't a resistivity. It hasn't been checked against measurements."], "members": [{"member": "Cl", "note": "Cl atoms this close in their rows probably repel one another, so they bind more weakly than in a sparser cover, and their overlap may be much of the change in conductance.", "r²SCAN": -26.0, "PBEsol": -24.0, "RPBE": -26.0, "PBEsol+SOC": -29.0}, {"member": "F", "r²SCAN": -30.0, "PBEsol": -33.0, "RPBE": -29.0, "PBEsol+SOC": -34.0}, {"member": "H", "note": "In r²SCAN the cover is unstable to its molecules at this coverage.", "r²SCAN": -31.0, "PBEsol": -29.0, "RPBE": -31.0, "PBEsol+SOC": -29.0}, {"member": "N", "note": "In r²SCAN the cover is unstable to its molecules at this coverage.", "r²SCAN": -44.0, "PBEsol": -43.0, "RPBE": -44.0, "PBEsol+SOC": -44.0}, {"member": "O", "note": "An atom moved by 0.7 Å from the bare film, so this has partly rebuilt itself, and may no longer have the named faces or the crystal's packing. In r²SCAN the cover is unstable to its molecules at this coverage.", "r²SCAN": -38.0, "PBEsol": -36.0, "RPBE": -38.0, "PBEsol+SOC": -40.0}], "agreement": {"margin": 3.0, "all methods": {"on_each_member's_sign": {"agree": 5, "disagree": 0}, "on_each_pair's_order": {"agree": 6, "disagree": 0, "too_close_to_tell": 4}}, "PBEsol against r²SCAN": {"on_each_member's_sign": {"agree": 5, "disagree": 0}, "on_each_pair's_order": {"agree": 8, "disagree": 0, "too_close_to_tell": 2}, "mean_difference": 0.8, "mean_absolute_difference_as_percent_of_the_mean_size": 5.9, "mean_absolute_difference_in_changes_between_members_as_percent_of_their_mean_size": 25.0}, "RPBE against r²SCAN": {"on_each_member's_sign": {"agree": 5, "disagree": 0}, "on_each_pair's_order": {"agree": 8, "disagree": 0, "too_close_to_tell": 2}, "mean_difference": 0.2, "mean_absolute_difference_as_percent_of_the_mean_size": 0.6, "mean_absolute_difference_in_changes_between_members_as_percent_of_their_mean_size": 4.5}, "PBEsol+SOC against r²SCAN": {"on_each_member's_sign": {"agree": 5, "disagree": 0}, "on_each_pair's_order": {"agree": 8, "disagree": 0, "too_close_to_tell": 2}, "mean_difference": -1.4, "mean_absolute_difference_as_percent_of_the_mean_size": 6.5, "mean_absolute_difference_in_changes_between_members_as_percent_of_their_mean_size": 34.1}}}, {"quantity": "the change in the ballistic conductance along [1-21], in % of the bare film's", "methods_and_checks": ["Plane-wave DFT in VASP, for perfect, free-standing cuts through the crystal, relaxed in r²SCAN, and scaled to each other method's lattice. The cover has one atom in every 2 repeats of the bare film, or 6.8 per nm². It's perfectly ordered, so it changes the bands but scatters nothing. Its atoms lie 2.9 Å apart, in rows that are 5.1 Å apart and run at 60° to [10-1] and 30° to [1-21]. PBEsol+SOC has spin–orbit coupling. Sizes are nominal. The ballistic conductance counts the open channels at 300 K, and isn't a resistivity. It hasn't been checked against measurements."], "members": [{"member": "Cl", "note": "Cl atoms this close in their rows probably repel one another, so they bind more weakly than in a sparser cover, and their overlap may be much of the change in conductance.", "r²SCAN": -14.0, "PBEsol": -10.0, "RPBE": -12.0, "PBEsol+SOC": -16.0}, {"member": "F", "r²SCAN": -14.0, "PBEsol": -17.0, "RPBE": -14.0, "PBEsol+SOC": -16.0}, {"member": "H", "note": "In r²SCAN the cover is unstable to its molecules at this coverage.", "r²SCAN": -24.0, "PBEsol": -22.0, "RPBE": -24.0, "PBEsol+SOC": -22.0}, {"member": "N", "note": "In r²SCAN the cover is unstable to its molecules at this coverage.", "r²SCAN": -33.0, "PBEsol": -33.0, "RPBE": -33.0, "PBEsol+SOC": -34.0}, {"member": "O", "note": "An atom moved by 0.7 Å from the bare film, so this has partly rebuilt itself, and may no longer have the named faces or the crystal's packing. In r²SCAN the cover is unstable to its molecules at this coverage.", "r²SCAN": -28.0, "PBEsol": -26.0, "RPBE": -29.0, "PBEsol+SOC": -28.0}], "agreement": {"margin": 3.0, "all methods": {"on_each_member's_sign": {"agree": 5, "disagree": 0}, "on_each_pair's_order": {"agree": 9, "disagree": 0, "too_close_to_tell": 1}}, "PBEsol against r²SCAN": {"on_each_member's_sign": {"agree": 5, "disagree": 0}, "on_each_pair's_order": {"agree": 9, "disagree": 0, "too_close_to_tell": 1}, "mean_difference": 1.0, "mean_absolute_difference_as_percent_of_the_mean_size": 9.7, "mean_absolute_difference_in_changes_between_members_as_percent_of_their_mean_size": 30.8}, "RPBE against r²SCAN": {"on_each_member's_sign": {"agree": 5, "disagree": 0}, "on_each_pair's_order": {"agree": 9, "disagree": 0, "too_close_to_tell": 1}, "mean_difference": 0.2, "mean_absolute_difference_as_percent_of_the_mean_size": 2.7, "mean_absolute_difference_in_changes_between_members_as_percent_of_their_mean_size": 11.5}, "PBEsol+SOC against r²SCAN": {"on_each_member's_sign": {"agree": 5, "disagree": 0}, "on_each_pair's_order": {"agree": 9, "disagree": 0, "too_close_to_tell": 1}, "mean_difference": -0.6, "mean_absolute_difference_as_percent_of_the_mean_size": 6.2, "mean_absolute_difference_in_changes_between_members_as_percent_of_their_mean_size": 19.2}}}]}